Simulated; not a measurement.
{"material": "Pm-3m HoMg(111) on Fd-3m Ge(111)", "family": "metals on semiconductors and insulators", "design": {"substrate": "Ge", "film": "HoMg", "fit": 1}, "method": "One abrupt interface between two stoichiometric slabs in vacuum, at 0 K, with the film strained to the substrate. Indices are on the axes of each space group's standard setting. Each crystal was relaxed beforehand in r²SCAN+rVV10 in VASP. The learned potential PET-MAD ranked its faces and endings, and with D3 chose the arrangement, and but for magnetic metals and some other magnets set the film's thinning and inner displacements and each slab's far face, which DFT holds as they are. r²SCAN+rVV10 in our DFT code (PAW, 480 eV, dipole correction) relaxed up to 6 Å on each side of the interface, and the same atoms of each slab alone, for up to three pairs of endings. The values are those of the pair with the highest work of separation less the cost of its two cuts, which is the potential's less what the bare slabs gain in DFT. Band edges are those of the unstrained bulk crystals in HSE06, plus any spin–orbit shift from r²SCAN in VASP, lined up by the atoms' potentials in each slab's middle, and followed to the interface along any field there.", "check_against_measurements": {"summary": "The barriers were compared with published measurements on 249 pairs, whatever face was measured and with a pair's two barriers related by its measured gap, and were 0.45 eV off for electrons and 0.53 for holes (root mean square), with the largest misses on wide gaps. Their differences between two substrates under one metal beat predicting none, though for electrons only narrowly without the gaps of over 5 eV, but those between two metals on one substrate didn't: they were 0.44 eV off against 0.38, though 70% of those measured at 0.2 eV or more had the right sign. The works were compared with those of 62 pairs, mostly from liquid drops on ceramics or glass and then raised by 28% (the median by which the solid metals' calculated surface energies exceed their liquids' measured surface tensions), and were 0.76 J/m² too high on average, most of all on nitrides, SiC and diamond, and their differences were worse than predicting none (1.04 against 0.54 J/m²). The dipole is unchecked. Where two metals' barriers were calculated to differ by 0.65 eV or more, the measured difference was typically a third of that, so a ranking of metals is the calculation's, and may not hold in real contacts. The 25 electron barriers that were calculated at 0.6 eV or less, with 1.5 eV or more for holes, were 0.5 eV too low on average. About a fifth of the library was added after this comparison: most of its magnets, ordered alloys and semimetals, every crystal of over 24 atoms, and those with Pr, Nd or a noble gas. Eleven electron barriers with those metals, seven of them Cr's, were then 0.77 eV off, or 0.43 without Cr on BN, which was 2.2 eV too low. Three more were stopped unfinished.", "properties": {"electron barrier": {"bar": "missed, with an error in a change of substrate of 0.63 eV, against a bar of 0.40 and 1.31 for predicting no change", "least_change_taken_as_resolved": "0.65 eV"}, "hole barrier": {"bar": "missed, with an error in a change of substrate of 0.80 eV, against a bar of 0.40 and 1.71 for predicting no change", "least_change_taken_as_resolved": "0.8 eV"}}, "failed": {"a barrier's change between two metals on one substrate": "an error of 0.44 eV, against a bar of 0.40 and 0.38 for predicting no change", "work of separation": "an error in a change of 1.04 J/m², against a bar of 0.45 and 0.54 for predicting no change"}}, "known_limit": "Against measurements of liquid metals on crystals with a gap, this method's works of separation did worse than predicting no change. They are those of ideal, clean faces, and can be many times the measured ones, above all on diamond, SiC and nitrides. Where our DFT code holds a lanthanide's 4f shell in the core, it uses pslibrary's PAW files with an added f projector. That projector was set by agreement with VASP, so a repeat in VASP isn't wholly independent. Our DFT code often warns that a k-mesh, which is shifted off Γ, lacks the crystal's symmetry. For 107 bulk crystals with that warning, the HSE06 gaps were within 0.1 eV of VASP's. Its effect on the slabs is untested.", "warnings": ["The 4f electrons of Ho are held in the core, as for a trivalent atom, by pslibrary's PAW files with an added f projector that was set by agreement with VASP.", "Nothing tests how far the two crystals would react in time, or whether this interface could be grown. Other faces, endings or oxygen contents can give very different values."], "caution": "Some of these results are doubtful; see the notes after them.", "substrate": {"formula": "Ge", "space_group": "Fd-3m", "lattice_lengths_A": [5.658, 5.658, 5.658], "face": "(111)", "cells_in_the_ending": 1, "outer_planes_before_relaxing": "Ge, Ge at 0.8 Å", "hse06_gap_eV": 0.67, "r2scan_rvv10_gap_without_spin_orbit_coupling_eV": 0.44, "spin_orbit_coupling_included": true, "bare_ionisation_energy_eV": 5.0, "bare_electron_affinity_eV": 4.33}, "film": {"formula": "HoMg", "space_group": "Pm-3m", "lattice_lengths_A": [3.764, 3.764, 3.764], "face": "(111)", "cells_in_the_ending": 1, "outer_planes_before_relaxing": "Ho, Mg at 1.1 Å, Ho at 2.2 Å", "on_the_relaxed_bare_face": "each element's outermost atom lies at a depth of 0.0 Å for Ho and 1.0 Å for Mg", "note": "The lattice lengths are the unstrained crystal's, and the bare levels the strained film's.", "bare_work_function_eV": 2.81}, "fit": "4 cells of HoMg(111) on 7 of Ge(111), with [01-1] along [2-31], in 97.0 Å² and 153 atoms; the film is strained by −0.6% and −0.6% in the plane and +0.3% along its normal", "values": {"electron_barrier_eV": 0.39, "hole_barrier_eV": 0.28, "work_of_separation_J_per_m2": 2.63, "shortest_distance_across_A": 2.66, "interface_dipole_eV": -1.91}, "standard_errors": {}, "definitions": {"electron_barrier_eV": "The substrate's conduction edge less the Fermi level.", "hole_barrier_eV": "The Fermi level less the substrate's valence edge.", "work_of_separation_J_per_m2": "The energy to part the interface into two relaxed slabs, with the film still strained.", "shortest_distance_across_A": "The shortest distance between an atom of the substrate and one of the film.", "interface_dipole_eV": "How far joining raises the film's levels against the substrate's, from where a common vacuum level puts them."}, "search": ["the learned potential PET-MAD, with D3's dispersion, relaxed 32 placings of 2 pairs of endings, and has a work of separation of 2.44 J/m² for this one", "Ge ends, before relaxing and in one cell of its face, in Ge, Ge at 0.8 Å", "HoMg ends, before relaxing and in one cell of its face, in Ho, Mg at 1.1 Å, Ho at 2.2 Å", "the far face of Ge, away from the interface, is capped with hydrogen, which the count of atoms includes", "the potential has no spin, and was given Y in place of Ho"], "other_endings": ["in the same DFT with HoMg ending in Mg, Ho at 1.1 Å, Mg at 2.2 Å, which ranks 0.37 J/m² behind: electron barrier 0.43 eV, hole barrier 0.24 eV, dipole −1.18 eV and work of separation 2.26 J/m², with a bare work function of 3.58 eV for HoMg and Mg–Ge nearest across (its joined cell's furthest atom, of Mg, moved 1.37 Å; less sure, for states deep in a bare slab's gap and a rearranged joined cell)"], "bonding": "shortest distance across 2.66 Å (Ho–Ge, the film's atom first); contacts within 1.17 times their covalent radii and 0.7 Å of both atoms' shortest: Ho–Ge 22.7 per nm² at 2.66–3.34 Å, Mg–Ge 3.1 per nm² at 2.89–2.92 Å", "structure": {"cell_A": [[-2.0, 10.394, 0.0], [-8.002, -6.93, 0.0], [0.0, 0.0, 50.4]], "symbols": "Ge Ge Ge Ge Ge Ge Ge Ge Ge Ge Ge Ge Ge Ge H Ge Ge Ge Ge Ge Ge Ge Ge Ge Ge Ge Ge Ge Ge H Ge Ge Ge Ge Ge Ge Ge Ge Ge Ge Ge Ge Ge Ge H Ge Ge Ge Ge Ge Ge Ge Ge Ge Ge Ge Ge Ge Ge H Ge Ge Ge Ge Ge Ge Ge Ge Ge Ge Ge Ge Ge Ge H Ge Ge Ge Ge Ge Ge Ge Ge Ge Ge Ge Ge Ge Ge H Ge Ge Ge Ge Ge Ge Ge Ge Ge Ge Ge Ge Ge Ge H Mg Ho Mg Ho Mg Ho Mg Ho Mg Ho Mg Ho Mg Ho Mg Ho Mg Ho Mg Ho Mg Ho Mg Ho Mg Ho Mg Ho Mg Ho Mg Ho Mg Ho Mg Ho Mg Ho Mg Ho Mg Ho Mg Ho Mg Ho Mg Ho", "substrate_atoms": 105, "positions_from_the_learned_potential_A": [[-3.99, -2.31, 8.99], [-5.99, -1.15, 9.77], [-5.99, -1.15, 12.22], [-5.99, -3.46, 13.04], [-6.0, -3.46, 15.49], [-4.0, -2.31, 16.31], [-4.0, -2.31, 18.76], [-6.0, -1.15, 19.57], [-6.0, -1.15, 22.02], [-6.0, -3.46, 22.84], [-6.01, -3.45, 25.31], [-3.96, -2.33, 26.08], [-3.8, -2.36, 28.51], [-5.7, -1.33, 29.5], [-3.99, -2.31, 7.45], [-5.99, 1.16, 8.99], [-7.99, 2.31, 9.77], [-7.99, 2.31, 12.22], [-7.99, 0.0, 13.04], [-8.0, -0.0, 15.49], [-6.0, 1.15, 16.31], [-6.0, 1.15, 18.76], [-8.0, 2.31, 19.57], [-8.0, 2.31, 22.02], [-8.0, -0.0, 22.84], [-8.04, -0.02, 25.28], [-6.05, 1.12, 26.07], [-6.16, 0.99, 28.51], [-8.0, 2.28, 29.65], [-5.99, 1.16, 7.45], [-1.99, 1.16, 8.99], [-3.99, 2.31, 9.77], [-3.99, 2.31, 12.22], [-3.99, 0.0, 13.04], [-4.0, -0.0, 15.49], [-2.0, 1.15, 16.31], [-2.0, 1.15, 18.76], [-4.0, 2.31, 19.57], [-4.0, 2.31, 22.02], [-4.0, -0.0, 22.84], [-4.0, -0.0, 25.3], [-2.02, 1.21, 26.07], [-2.08, 1.36, 28.51], [-4.32, 2.12, 29.5], [-1.99, 1.16, 7.45], [-3.99, 4.62, 8.99], [-5.99, 5.78, 9.77], [-5.99, 5.78, 12.22], [-5.99, 3.47, 13.04], [-6.0, 3.46, 15.49], [-4.0, 4.62, 16.31], [-4.0, 4.62, 18.76], [-6.0, 5.77, 19.57], [-6.0, 5.77, 22.02], [-6.0, 3.46, 22.84], [-6.0, 3.45, 25.31], [-4.0, 4.62, 26.14], [-4.11, 4.55, 28.61], [-5.98, 5.8, 29.67], [-3.99, 4.62, 7.45], [-7.99, 4.62, 8.99], [-7.99, -4.62, 9.77], [-7.99, -4.62, 12.22], [-10.0, 3.47, 13.04], [0.0, 0.0, 15.49], [-8.0, 4.62, 16.31], [-8.0, 4.62, 18.76], [-8.0, -4.62, 19.57], [-8.0, -4.62, 22.02], [0.0, 0.0, 22.84], [-0.02, -0.01, 25.3], [-8.01, 4.62, 26.11], [-8.02, 4.63, 28.57], [-8.06, -4.61, 29.67], [-7.99, 4.62, 7.45], [-7.99, -2.31, 8.99], [-1.99, 5.78, 9.77], [-1.99, 5.78, 12.22], [-1.99, 3.47, 13.04], [-2.0, 3.46, 15.49], [-8.0, -2.31, 16.31], [-8.0, -2.31, 18.76], [-2.0, 5.77, 19.57], [-2.0, 5.77, 22.02], [-2.0, 3.46, 22.84], [-2.01, 3.5, 25.28], [-8.01, -2.31, 26.15], [-7.92, -2.36, 28.62], [-2.02, 5.78, 29.42], [-7.99, -2.31, 7.45], [-1.99, 8.09, 8.99], [-1.99, -1.15, 9.77], [-1.99, -1.15, 12.22], [-3.99, 6.93, 13.04], [-4.0, 6.93, 15.49], [-2.0, 8.08, 16.31], [-2.0, 8.08, 18.76], [-2.0, -1.15, 19.57], [-2.0, -1.15, 22.02], [-4.0, 6.93, 22.84], [-3.98, 6.91, 25.28], [-2.01, 8.08, 26.14], [-2.02, 8.2, 28.61], [-2.02, -0.8, 29.48], [-1.99, 8.09, 7.45], [-9.02, 1.72, 42.95], [-6.02, 2.3, 41.91], [-7.02, -0.58, 41.11], [-9.02, 1.73, 39.88], [-6.02, 2.31, 38.71], [-7.02, -0.58, 37.67], [-9.02, 1.73, 36.58], [-5.99, 2.27, 35.39], [-7.07, -0.63, 34.25], [-8.91, 1.84, 33.35], [-5.78, 2.35, 32.05], [-7.7, -0.32, 30.98], [-4.02, -0.01, 42.95], [-1.02, 0.57, 41.91], [-4.02, 8.08, 41.11], [-4.02, -0.0, 39.88], [-1.02, 0.58, 38.71], [-4.02, 8.08, 37.67], [-4.02, -0.0, 36.58], [-1.07, 0.57, 35.4], [-3.95, 8.06, 34.27], [-4.02, -0.01, 33.2], [-1.1, 0.36, 32.04], [-3.88, 7.39, 31.01], [-8.02, -3.47, 42.95], [-5.02, -2.9, 41.91], [-8.02, 4.62, 41.11], [-8.02, -3.47, 39.88], [-5.02, -2.89, 38.71], [-8.02, 4.62, 37.67], [-8.02, -3.47, 36.58], [-5.01, -2.84, 35.39], [-8.02, 4.62, 34.59], [-7.98, -3.62, 33.35], [-5.18, -2.7, 32.04], [-8.02, 4.61, 31.39], [-5.02, 5.19, 42.95], [-2.02, 5.77, 41.91], [-3.02, 2.88, 41.11], [-5.02, 5.19, 39.88], [-2.02, 5.78, 38.71], [-3.02, 2.89, 37.67], [-5.02, 5.2, 36.58], [-2.02, 5.77, 35.65], [-3.03, 2.95, 34.26], [-5.17, 5.24, 33.34], [-2.01, 5.78, 32.76], [-2.48, 3.36, 30.99]], "relaxed_positions_A": [[-3.99, -2.31, 8.99], [-5.99, -1.15, 9.77], [-5.99, -1.15, 12.22], [-5.99, -3.46, 13.04], [-6.0, -3.46, 15.49], [-4.0, -2.31, 16.31], [-4.0, -2.31, 18.76], [-6.0, -1.15, 19.57], [-6.0, -1.15, 22.02], [-6.0, -3.46, 22.84], [-5.97, -3.47, 25.31], [-3.95, -2.34, 26.13], [-3.74, -2.49, 28.58], [-5.65, -1.3, 29.41], [-3.99, -2.31, 7.45], [-5.99, 1.16, 8.99], [-7.99, 2.31, 9.77], [-7.99, 2.31, 12.22], [-7.99, 0.0, 13.04], [-8.0, 0.0, 15.49], [-6.0, 1.15, 16.31], [-6.0, 1.15, 18.76], [-8.0, 2.31, 19.57], [-8.0, 2.31, 22.02], [-8.0, 0.0, 22.84], [-8.02, -0.01, 25.27], [-6.05, 1.12, 26.1], [-6.25, 0.99, 28.54], [-8.18, 2.13, 29.9], [-5.99, 1.16, 7.45], [-1.99, 1.16, 8.99], [-3.99, 2.31, 9.77], [-3.99, 2.31, 12.22], [-3.99, 0.0, 13.04], [-4.0, 0.0, 15.49], [-2.0, 1.15, 16.31], [-2.0, 1.15, 18.76], [-4.0, 2.31, 19.57], [-4.0, 2.31, 22.02], [-4.0, 0.0, 22.84], [-4.0, -0.01, 25.33], [-2.0, 1.21, 26.11], [-1.99, 1.46, 28.55], [-4.28, 2.04, 29.4], [-1.99, 1.16, 7.45], [-3.99, 4.62, 8.99], [-5.99, 5.78, 9.77], [-5.99, 5.78, 12.22], [-5.99, 3.47, 13.04], [-6.0, 3.46, 15.49], [-4.0, 4.62, 16.31], [-4.0, 4.62, 18.76], [-6.0, 5.77, 19.57], [-6.0, 5.77, 22.02], [-6.0, 3.46, 22.84], [-6.02, 3.44, 25.3], [-4.02, 4.61, 26.09], [-4.09, 4.52, 28.54], [-5.68, 5.67, 30.05], [-3.99, 4.62, 7.45], [-7.99, 4.62, 8.99], [-7.99, -4.62, 9.77], [-7.99, -4.62, 12.22], [-10.0, 3.47, 13.04], [0.0, 0.0, 15.49], [-8.0, 4.62, 16.31], [-8.0, 4.62, 18.76], [-8.0, -4.62, 19.57], [-8.0, -4.62, 22.02], [0.0, 0.0, 22.84], [-0.01, 0.03, 25.3], [-8.0, 4.61, 26.17], [-8.01, 4.62, 28.68], [-8.09, -4.34, 30.0], [-7.99, 4.62, 7.45], [-7.99, -2.31, 8.99], [-1.99, 5.78, 9.77], [-1.99, 5.78, 12.22], [-1.99, 3.47, 13.04], [-2.0, 3.46, 15.49], [-8.0, -2.31, 16.31], [-8.0, -2.31, 18.76], [-2.0, 5.77, 19.57], [-2.0, 5.77, 22.02], [-2.0, 3.46, 22.84], [-2.0, 3.49, 25.27], [-7.98, -2.32, 26.09], [-7.88, -2.34, 28.54], [-1.99, 5.77, 29.24], [-7.99, -2.31, 7.45], [-1.99, 8.09, 8.99], [-1.99, -1.15, 9.77], [-1.99, -1.15, 12.22], [-3.99, 6.93, 13.04], [-4.0, 6.93, 15.49], [-2.0, 8.08, 16.31], [-2.0, 8.08, 18.76], [-2.0, -1.15, 19.57], [-2.0, -1.15, 22.02], [-4.0, 6.93, 22.84], [-3.99, 6.92, 25.27], [-2.0, 8.1, 26.08], [-2.06, 8.21, 28.52], [-2.08, -0.77, 29.4], [-1.99, 8.09, 7.45], [-9.02, 1.75, 42.79], [-6.02, 2.33, 41.75], [-7.02, -0.55, 40.95], [-9.02, 1.76, 39.73], [-6.02, 2.34, 38.55], [-7.02, -0.55, 37.52], [-9.02, 1.76, 36.43], [-5.99, 2.3, 35.23], [-7.07, -0.65, 34.21], [-8.85, 1.87, 33.16], [-5.77, 2.36, 31.88], [-7.68, -0.59, 30.98], [-4.02, 0.02, 42.79], [-1.02, 0.6, 41.75], [-4.02, 8.11, 40.95], [-4.02, 0.03, 39.73], [-1.02, 0.61, 38.55], [-4.02, 8.11, 37.52], [-4.02, 0.03, 36.43], [-1.06, 0.59, 35.26], [-3.92, 8.09, 34.21], [-4.02, 0.01, 33.16], [-1.11, 0.39, 31.9], [-3.59, 7.55, 30.99], [-8.02, -3.44, 42.79], [-5.02, -2.87, 41.75], [-8.02, 4.64, 40.95], [-8.02, -3.44, 39.73], [-5.02, -2.86, 38.55], [-8.02, 4.65, 37.52], [-8.02, -3.44, 36.43], [-5.01, -2.83, 35.27], [-8.02, 4.64, 34.48], [-7.98, -3.67, 33.12], [-5.14, -2.7, 31.89], [-8.01, 4.6, 31.35], [-5.02, 5.22, 42.79], [-2.02, 5.8, 41.75], [-3.02, 2.91, 40.95], [-5.02, 5.22, 39.73], [-2.02, 5.8, 38.55], [-3.02, 2.92, 37.52], [-5.02, 5.22, 36.43], [-2.02, 5.8, 35.58], [-3.05, 3.0, 34.21], [-5.21, 5.29, 33.14], [-1.99, 5.79, 32.76], [-2.73, 3.52, 30.99]], "largest_force_eV_per_A": 0.053}, "notes_on_the_results": {"warnings": ["Alone, the slab of Ge has states deep in its gap, as a face that isn't fully reconstructed does. Its bare levels, the dipole and the work may therefore be far from a real surface's, and so may the line-up where the crystals hardly bond."]}, "run_times": ["structure search with the learned potential PET-MAD and D3 (153 atoms): 295 s on 16 vCPUs (AMD EPYC).", "r²SCAN+rVV10 potentials and edges of a bulk crystal in our DFT code (2 atoms): 3 s on 16 vCPUs (AMD EPYC).", "HSE06 band edges of a bulk crystal in our DFT code (2 atoms): 4 s on 16 vCPUs (AMD EPYC).", "r²SCAN+rVV10 relaxation of a slab in our DFT code, 5 runs (48 to 153 atoms): 55 to 576 s each on 16 vCPUs (AMD EPYC).", "r²SCAN+rVV10 single point of a slab in our DFT code, 2 runs (153 atoms): 409 to 550 s each on 60 vCPUs (Intel Xeon).", "r²SCAN+rVV10 single point of a slab in our DFT code, 3 runs (48 to 105 atoms): 31 to 197 s each on 16 vCPUs (AMD EPYC)."]}